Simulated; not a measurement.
{"property": "how strain changes a point defect's energies", "host": "wurtzite GaN", "formula": "GaN", "defect": "F on a site of N paired with an interstitial H", "symbol": "F_N–H_i", "method": "Plane-wave PAW DFT, in a supercell of 156 sites with one k-point away from Γ, Gaussian smearing of 0.01 eV and no symmetry, at 0 K and without vibrations, dispersion or spin–orbit coupling. Each charge starts from its own lowest site, structure and spin, which a search of many sites, rebonded shapes and random moves had found in r²SCAN and HSE06, without strain and with an older build. HSE06 relaxed the atoms to 0.005 eV/Å without strain, and to 0.01 at each strain of the series. DD-r²SCAN and r²SCAN each moved the atoms again, without strain. Each method has its own lattice and elastic constants, and its cutoff's middle is 510 eV in HSE06, 570 eV in DD-r²SCAN and 570 eV in r²SCAN. DD-r²SCAN is a dielectric-dependent global hybrid on r²SCAN, whose 18.4% of exact exchange is the inverse of r²SCAN's optical permittivity. G₀W₀ gives only the slope of the host's gap, on r²SCAN's orbitals and lattice and among 6×6×2 k-points, and warned that its gap or screening isn't converged. Each relaxed cell was searched for lower electronic states. A strained one starts from the unstrained structure and magnetic order, so another form may come lower under strain. Dipoles come from the stress less the perfect supercell's, averaged over the defect's own symmetry. Charged formation energies have Kumagai and Oba's correction, with r²SCAN's static permittivity and its slope in the strain. Their dipoles take the band edge's own slope, in place of the program's estimated offset.", "known_error": "Against measurements, and as a share of their mean size, HSE06 missed the volumes of 12 dopants in Si, Ge, GaAs and diamond by 20% on average, the pressure shifts of 16 levels in Si, Ge, GaAs and InP by 19%, and the traceless dipoles of 6 defects in Si and diamond by 26%, with every clear sign right. Most of those levels' shifts are largely the band's own. No other host was checked, and so no oxide or nitride.", "definitions": "Strain and stress are positive in tension. The conventional cell's a lies along x and its b in the plane of x and y, and tensors are listed as xx, yy, zz, yz, xz and xy. The elastic dipole is minus the formation energy's slope in the strain, with the atoms' chemical potentials fixed. The relaxation volume is that energy's slope in the pressure, where 1 Å³ is 6.24 meV/GPa. It's the crystal's change of volume at a fixed number of sites. An atom's listed neighbours are only its nearest, and may leave out bonds that are over about a tenth longer. A charged defect's values depend on where its electrons go, and have the Fermi level tied to the valence band's top unless they name the conduction band. Where a strain splits either edge, dipoles and slopes take its mean, while the series takes the highest valence state and the lowest conduction one. Under biaxial strain the crystal is a film on the named plane with a free face, and under uniaxial stress a bar along the named direction with free sides, both by linear elasticity. Slopes are for the printed orientation under each equivalent plane or direction. The series takes at each sign the one that lowers the energy most, as if the defect could turn. Each charge is oriented and turned by itself, so the difference of two charges' printed slopes needn't be a level's. The values hold only for the printed form and its copies under the host's symmetry. Any form on an unlike site or along an unlike bond (basal instead of along c, or the reverse) wasn't strained, though it can lie close in energy and have slopes of the other sign.", "notes": ["At the charge +3: In the search this pair lay above its separated parts at every Fermi level, so it isn't bound, and would last only while they can't move."], "host_crystal": {"space_group": "P6_3mc", "a_b_c_Å": {"HSE06": [3.185, 3.185, 5.178], "DD-r²SCAN": [3.171, 3.171, 5.157], "r²SCAN": [3.184, 3.184, 5.184]}, "volume_per_atom_Å3": {"HSE06": 11.37, "DD-r²SCAN": 11.23, "r²SCAN": 11.38}, "bulk_modulus_GPa": {"HSE06": 199, "DD-r²SCAN": 209, "r²SCAN": 196}, "elastic_constants_in_HSE06_GPa": {"C11": 368, "C12": 134, "C13": 96, "C33": 402, "C44": 101, "C66": 117}, "band_gap_eV": {"HSE06": 3.22, "DD-r²SCAN": 3.81, "r²SCAN": 2.37}, "gap_under_pressure_meV_per_GPa": {"HSE06": 38.6, "DD-r²SCAN": 37.6, "r²SCAN": 35.7, "G₀W₀": 46.2}, "dipole_to_add_per_unit_charge_for_the_conduction_band_in_HSE06_eV": [5.9, 5.9, 11.2, 0.0, 0.0, 0.0]}, "states": [{"charge": 3, "net_spin_μB": 0, "structure_in_HSE06": {"point_group_within_0.1_Å": "1", "in_words": "One F has 4 Ga at 2.16 to 2.36 Å and 1 H at 2.23 Å, and lies on a site of N, which in the perfect crystal has 4 neighbours at a mean 1.95 Å. One H lies between the sites, with 1 N at 1.03 Å. The host's other largest moves are Ga by 0.36 Å and N by 0.33 Å.", "nearest_atoms_Å": ["H 1.04 -0.33 -0.23", "F -1.04 0.33 0.23", "N 1.88 0.17 0.09", "Ga 0.73 1.43 0.96", "Ga -2.83 1.34 0.90", "Ga -1.03 -1.81 0.92", "Ga -1.03 0.31 -2.13"]}, "Bader_charges_and_volumes_in_HSE06": "F -0.84 e and 12.5 Å³; H +0.36 e and 2.4 Å³; the perfect host's Ga +1.69 e and 9.1 Å³; the perfect host's N -1.69 e and 13.7 Å³", "elastic_dipole_eV": {"HSE06": [17.7, 19.9, 11.2, -0.4, -0.5, -0.9], "DD-r²SCAN": [17.6, 19.9, 10.8, -0.6, -0.7, -1.2], "r²SCAN": [18.2, 20.4, 11.0, -0.5, -0.6, -1.0]}, "relaxation_volume_Å3": {"HSE06": 13.1, "DD-r²SCAN": 12.3, "r²SCAN": 13.5}, "relaxation_volume_with_the_Fermi_level_at_the_conduction_band_Å3": {"HSE06": 31.7, "DD-r²SCAN": 30.4, "r²SCAN": 30.6}, "slopes_of_the_formation_energy": {"meV_per_%_of_biaxial_strain": {"(0 0 1)": {"HSE06": -323, "DD-r²SCAN": -322, "r²SCAN": -334}}, "meV_per_%_of_strain_under_uniaxial_stress": {"[1 0 0]": {"HSE06": -95, "DD-r²SCAN": -93, "r²SCAN": -98}, "[1 1 0]": {"HSE06": -106, "DD-r²SCAN": -102, "r²SCAN": -108}, "[0 1 0]": {"HSE06": -127, "DD-r²SCAN": -129, "r²SCAN": -132}}}}, {"charge": 1, "net_spin_μB": 0, "structure_in_HSE06": {"point_group_within_0.1_Å": "1", "in_words": "One F has 2 Ga at 1.92 to 1.94 Å and 1 H at 1.97 Å, and lies 0.74 Å from a site of N, which in the perfect crystal has 4 neighbours at a mean 1.95 Å. One H lies between the sites, with 2 Ga at 1.66 to 1.70 Å and 1 F at 1.97 Å. The host's other largest moves are Ga by 0.35 Å and Ga by 0.31 Å.", "nearest_atoms_Å": ["F -0.66 0.46 -0.57", "H 0.66 -0.46 0.57", "Ga -0.11 -1.93 0.62", "Ga 1.56 0.98 0.61", "Ga -2.06 1.15 0.55", "Ga -0.26 0.10 -2.43"]}, "Bader_charges_and_volumes_in_HSE06": "F -0.84 e and 11.4 Å³; H -0.47 e and 5.8 Å³", "elastic_dipole_eV": {"HSE06": [13.4, 9.9, 10.7, -1.4, 1.9, -4.0], "DD-r²SCAN": [13.3, 10.4, 10.7, -1.6, 1.9, -4.3], "r²SCAN": [13.1, 10.3, 10.4, -1.5, 1.7, -4.2]}, "relaxation_volume_Å3": {"HSE06": 9.1, "DD-r²SCAN": 8.8, "r²SCAN": 9.2}, "relaxation_volume_with_the_Fermi_level_at_the_conduction_band_Å3": {"HSE06": 15.3, "DD-r²SCAN": 14.8, "r²SCAN": 14.9}, "slopes_of_the_formation_energy": {"meV_per_%_of_biaxial_strain": {"(0 0 1)": {"HSE06": -182, "DD-r²SCAN": -185, "r²SCAN": -185}}, "meV_per_%_of_strain_under_uniaxial_stress": {"[1 0 0]": {"HSE06": -85, "DD-r²SCAN": -82, "r²SCAN": -80}, "[1 1 0]": {"HSE06": -4, "DD-r²SCAN": -3, "r²SCAN": -5}, "[0 1 0]": {"HSE06": -96, "DD-r²SCAN": -102, "r²SCAN": -101}}}}], "levels": [{"transition": "(+3/+1)", "above_the_valence_band_eV": {"HSE06": 1.19, "DD-r²SCAN": 1.33, "r²SCAN": 0.58}, "growth_of_its_distance_from_the_valence_band_meV_per_GPa": {"HSE06": -12, "DD-r²SCAN": -11, "r²SCAN": -13}, "growth_of_its_distance_from_the_conduction_band_meV_per_GPa": {"HSE06": 51, "DD-r²SCAN": 49, "r²SCAN": 49}}], "agreement_of_the_methods": "Each of the defect's volumes and slopes has 3 methods. Of the 13 that aren't close to zero, they agree on every sign, and their range is a median 4% of the largest size. They agree on the order of the charges' volumes.", "series_in_HSE06": {"hydrostatic_pressure": {"volume_change_%": [-1.5, 0.0, 1.5], "pressure_GPa": [3.09, 0.0, -2.88], "band_gap_eV": [3.341, 3.225, 3.11], "charge_+3": {"change_in_formation_energy_meV": [246, 0, -249], "the_same_at_the_conduction_band_meV": [594, 0, -594], "mean_distance_from_F_to_its_4_nearest_Ga_Å": [2.225, 2.243, 2.261], "mean_distance_from_H_to_its_1_nearest_N_Å": [1.029, 1.029, 1.028]}, "charge_+1": {"change_in_formation_energy_meV": [171, 0, -169], "the_same_at_the_conduction_band_meV": [287, 0, -284], "mean_distance_from_F_to_its_2_nearest_Ga_Å": [1.926, 1.929, 1.934], "mean_distance_from_H_to_its_2_nearest_Ga_Å": [1.669, 1.68, 1.691]}, "(+3/+1)_above_the_valence_band_eV": [1.154, 1.232]}, "biaxial_strain_on_(0 0 1)": {"strain_%": [-2.0, -1.0, 0.0, 1.0, 2.0], "stress_GPa": [-9.77, -4.71, 0.0, 4.37, 8.4], "volume_change_per_unit_strain": 1.52, "band_gap_eV": [3.321, 3.282, 3.225, 3.094, 2.944], "rise_of_the_valence_top_beyond_its_mean_slope_meV": [15, 4, 0, 62, 137], "charge_+3": {"change_in_formation_energy_meV": [645, 327, 0, -158, -301], "the_same_at_the_conduction_band_meV": [933, 498, 0, -551, -1144], "mean_distance_from_F_to_its_4_nearest_Ga_Å": [2.211, 2.227, 2.243, 2.26, 2.277], "mean_distance_from_H_to_its_1_nearest_N_Å": [1.03, 1.03, 1.029, 1.027, 1.027]}, "charge_+1": {"change_in_formation_energy_meV": [339, 176, 0, -128, -257], "the_same_at_the_conduction_band_meV": [435, 233, 0, -259, -538], "mean_distance_from_F_to_its_2_nearest_Ga_Å": [1.922, 1.925, 1.929, 1.937, 1.946], "mean_distance_from_H_to_its_2_nearest_Ga_Å": [1.646, 1.661, 1.68, 1.701, 1.726]}}, "uniaxial_stress_along_[1 0 0]_unless_another_is_named": {"strain_%": [-1.0, 0.0, 1.0], "stress_GPa": [-3.15, 0.0, 3.02], "volume_change_per_unit_strain": 0.52, "band_gap_eV": [3.206, 3.225, 3.166], "rise_of_the_valence_top_beyond_its_mean_slope_meV": [39, 0, 36], "charge_+3": {"direction": ["[1 0 0]", null, "[0 1 0]"], "change_in_formation_energy_meV": [210, 0, -24], "the_same_at_the_conduction_band_meV": [153, 0, -201], "mean_distance_from_F_to_its_4_nearest_Ga_Å": [2.24, 2.243, 2.249], "mean_distance_from_H_to_its_1_nearest_N_Å": [1.029, 1.029, 1.028]}, "charge_+1": {"direction": ["[1 1 0]", null, "[0 1 0]"], "change_in_formation_energy_meV": [40, 0, -69], "the_same_at_the_conduction_band_meV": [21, 0, -128], "mean_distance_from_F_to_its_2_nearest_Ga_Å": [1.926, 1.929, 1.941], "mean_distance_from_H_to_its_2_nearest_Ga_Å": [1.664, 1.68, 1.687]}}}, "run_times": ["HSE06 relaxation and search for lower states of the perfect supercell, in the DFT code (156 atoms): 30 s on one H200.", "HSE06 relaxation and search for lower states, in the DFT code, 2 runs (157 atoms): 34 to 36 s each on one H200.", "HSE06 relaxations and searches for lower states under strain of the perfect supercell, in the DFT code, 4 runs (156 atoms): 46 to 88 s each on one H200.", "HSE06 relaxations and searches for lower states under strain, in the DFT code, 2 runs (157 atoms): 178 to 217 s each on one H200.", "HSE06 relaxations and searches for lower states under strain of the perfect supercell, in the DFT code (156 atoms): 52 s on one H100.", "DD-r²SCAN relaxation and search for lower states of the perfect supercell, in the DFT code (156 atoms): 40 s on one H200.", "DD-r²SCAN relaxation and search for lower states, in the DFT code, 2 runs (157 atoms): 40 to 47 s each on one H200.", "r²SCAN relaxation and search for lower states of the perfect supercell, in the DFT code (156 atoms): 181 s on 8 vCPUs (AMD EPYC).", "r²SCAN relaxation and search for lower states, in the DFT code, 2 runs (157 atoms): 149 to 170 s each on 8 vCPUs (AMD EPYC)."]}